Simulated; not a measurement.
{"series": "Adsorption of the hydrides of C, N, O and F on TiN(111), with a full layer of O in the places of the next N", "what_changes": "the element", "about": "These values are gathered from the members' own records, and the series may have further members that aren't given here. A pair of members is compared in the methods that have both. The methods disagree on it if two put it in opposite orders, each by more than any stated margin, and it's otherwise too close to tell if one is within that margin. Signs are counted likewise. A percentage is null where the mean size is within the margin. Agreement between methods doesn't show that they're right.", "quantities": [{"quantity": "adsorption energy, in eV", "methods_and_checks": ["Plane-wave PAW DFT, with one adsorbate in a periodic slab's cell. A learned potential proposed the poses, r²SCAN+rVV10 relaxed the best, and the other functionals took its lowest structure, which they relaxed again on metals and left as it was elsewhere, so another form may be lower in them. Each value is for the lowest structure found in which the adsorbate stays whole, counted from the clean slab and the free adsorbate, and is negative for binding. A member that reacted in every start, or in effect in its lowest structure, is missing. Reactions weren't searched for and no barrier was calculated, so a member with no remark on a lower product may be only metastable too. Members can also differ in their cell, as each one's coverage shows, and unlike surfaces in their slab's thickness and in how fully they're ended."], "members": [{"member": "NH3", "note": "1.1 per nm²; N bonded to the surface's Ti at 2.21 Å; its class is unchecked against measurements; its own record has a doubt", "r²SCAN+rVV10": -0.7, "rev-vdW-DF2": -0.61, "vdW-DF2": -1.09, "RPBE": -0.47}, {"member": "H2O", "note": "1.1 per nm²; O bonded to the surface's Ti at 2.30 Å; its class is unchecked against measurements; its own record has a doubt", "r²SCAN+rVV10": -0.28, "rev-vdW-DF2": -0.18, "vdW-DF2": -0.65, "RPBE": 0.08}, {"member": "HF", "note": "1.1 per nm²; hydrogen-bonded; its class is unchecked against measurements", "r²SCAN+rVV10": -0.22, "rev-vdW-DF2": -0.19, "vdW-DF2": -0.24}], "agreement": {"margin": 0.05, "all methods": {"on_each_member's_sign": {"agree": 2, "disagree": 1}, "on_each_pair's_order": {"agree": 2, "disagree": 0, "too_close_to_tell": 1}}, "rev-vdW-DF2 against r²SCAN+rVV10": {"on_each_member's_sign": {"agree": 3, "disagree": 0}, "on_each_pair's_order": {"agree": 2, "disagree": 0, "too_close_to_tell": 1}, "mean_difference": 0.0733, "mean_absolute_difference_as_percent_of_the_mean_size": 18.3, "mean_absolute_difference_in_changes_between_members_as_percent_of_their_mean_size": 14.6}, "vdW-DF2 against r²SCAN+rVV10": {"on_each_member's_sign": {"agree": 3, "disagree": 0}, "on_each_pair's_order": {"agree": 3, "disagree": 0}, "mean_difference": -0.26, "mean_absolute_difference_as_percent_of_the_mean_size": 65.0, "mean_absolute_difference_in_changes_between_members_as_percent_of_their_mean_size": 77.1}, "RPBE against r²SCAN+rVV10": {"on_each_member's_sign": {"agree": 1, "disagree": 1}, "on_each_pair's_order": {"agree": 1, "disagree": 0}, "mean_difference": 0.295, "mean_absolute_difference_as_percent_of_the_mean_size": 60.2, "mean_absolute_difference_in_changes_between_members_as_percent_of_their_mean_size": 31.0}}}]}